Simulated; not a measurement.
{"formula": "Pd3BiSb2", "space_group": "Cmcm", "property": "Bader charges", "method": {"name": "r²SCAN, with Bader's analysis of the density", "program": "our DFT code", "known_error": "In our tests on over 100 crystals, our DFT code's and VASP's mean charges of an element differed by 0.01 e in the median, and by about 0.3 e at most, in perchlorates, where our DFT code's match a calculation with all the electrons."}, "notes": ["A Bader charge is not an oxidation state: in a salt it's usually smaller, and in an alloy it also counts how the atoms share the space.", "Our own script averages the atoms' charges, and gives any maximum of the density on a bond between two like atoms of a non-metal or metalloid to those atoms.", "Electrons between the atoms, as in an electride, count as an atom's unless the density has a maximum there.", "The values leave out spin–orbit coupling."], "values": {"mean_charges_e": {"Pd": -0.41, "Bi": 0.45, "Sb": 0.39}, "mean_basin_volumes_Å3": {"Pd": 18.9, "Bi": 24.8, "Sb": 23.1}}, "structure": {"cell": {"a": 12.437, "b": 7.222, "c": 5.683}, "sites": [["Pd", "4a", 0, 0, 0], ["Pd", "8e", 0.3212, 0, 0], ["Bi", "4c", 0, 0.3405, 0.25], ["Sb", "8g", 0.1625, 0.8272, 0.25]], "relaxed_in": "r²SCAN", "starting_structure": "a guess, made by putting other elements into another crystal's structure, and relaxing or resizing it with learned potentials"}, "ground_state": {"method": "r²SCAN", "program": "our DFT code", "energy_above_hull_meV_per_atom": 1, "magnetic_order": "none"}, "run_times": {"this_property": ["Our DFT code, r²SCAN single point with Bader charges (12 atoms, 360 k-points): 15 s on 16 vCPUs (AMD EPYC)."]}}